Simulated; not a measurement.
{"property": "nucleation of a metal on a surface: a small cluster, flat against heaped", "metal": "Pd", "atoms": 5, "substrate": "bare θ-TaN(0001), ending in Ta", "series": ["Pd clusters on bare θ-TaN(0001), ending in Ta, by the number of atoms", "Clusters of 5 atoms on bare θ-TaN(0001), ending in Ta, by the metal", "Clusters of 5 Pd atoms, by the substrate"], "slab": "The slab was cut from the bulk crystal, with 7 atomic layers, and Ta outermost on both sides. The lowest 3 are held at the bulk's places. Its cell has 84 atoms. θ-TaN has the structure of WC, and isn't the usual hexagonal phase, ε. Barrier films are mostly cubic or amorphous.", "method": "Plane-wave PAW DFT, with a dipole correction, a 3×3 k-mesh and 0.15 eV of Gaussian smearing, from which the energies are extrapolated to none. PBEsol (cutoff 510 eV) chose the structures. r²SCAN+rVV10 (510 eV) and RPBE (510 eV) relaxed those again wherever they give a value, with no wider search. All are on r²SCAN+rVV10's lattice. In the DFT code each final energy had a search for lower electronic states with collinear spins, which doesn't try every magnetic order. There is no spin–orbit, zero-point or thermal term, and no vibrations were calculated. The free atom is in each method's lowest state, which needn't be the real atom's.", "search": "The learned potentials PET-MAD-S v1.6.0 and PET-OMat-S v1.0.0 (with D3) and a third one relaxed 486 random, grown and altered starts, and any that split or came within 4.3 Å of its periodic image was dropped. PBEsol at 450 eV on a 2×2 k-mesh shifted off Γ began to relax 18 of their low structures, and went on with 8, of which 4 had the full settings. A potential also chose some of the relaxations' steps, but every structure here ends on DFT's own forces (at most 0.06 eV/Å, or 0.08 in the other relaxed methods).", "definitions": "A cluster is heaped if an atom sits on top of others, or stands over 1.2 Å above one and clearly further from the slab, so an upright one counts. Any other is called flat, and can be tilted, puckered or even three-dimensional. Either may be a saddle. One under which a bond of the slab has parted counts apart, as reacted. Reactions, alloying and defects weren't searched for. But for their difference, the energies are of the lower of flat and heaped, and a positive binding is a gain.", "known_errors": "This method missed our own marks against measurements. In r²SCAN+rVV10, dimers' binding on metals had a median error of 47% (0.09 eV; always guessing the measured median gives 34%), too strong in 6 of 14, with the right sign in 10 of 11 changes over 0.1 eV. Lone atoms' binding, nearly all on metals, had a median error of 26% (0.53 eV; always guessing the measured median gives 15%), too strong in 21 of 26, with the right sign in 48 of 62 changes over 0.1 eV. Whether the flat cluster of six is the lower gave the observed wetting in 50 of 59 pairs, and wrongly said 'wets' in 9 and 'does not wet' in 0, while guessing that metals alone are wetted gets 50. No nitride, silica or passivated face was among these. A search of twice the effort from another seed, on 25 random pairs of this sort, ended over 0.1 eV lower for 8 of 129 structures and as much higher for 1 (by at most 1.2 eV, or 11% of that one's binding against free atoms). It found 6 forms that the first hadn't, and missed 3. With a denser mesh (and a metal one layer thicker) or a wider sheet, the binding per atom of 12 clusters of four against free atoms moved by at most 0.09 eV (2%). Heaped less flat moved by at most 0.11 eV (10% of its mean size), but for one case whose new search missed the lowest heap, by 2.0 eV.", "doubts": ["Bulk Pd is magnetic in r²SCAN+rVV10 and RPBE, which the real metal isn't.", "Some of these results are doubtful; see the notes after them."], "energies_eV": {"heaped less flat, for the whole cluster (positive if flat is lower)": {"PBEsol": 2.45, "RPBE": 2.37}, "binding per atom, against lone adatoms": {"PBEsol": 0.05, "r²SCAN+rVV10": 0.07, "RPBE": -0.04}, "binding of the last atom, against a lone adatom": {"PBEsol": 0.07, "r²SCAN+rVV10": 0.11, "RPBE": -0.05}, "energy per atom over the bulk metal": {"PBEsol": -1.02, "r²SCAN+rVV10": -1.02, "RPBE": -1.21}, "binding per atom, against free atoms": {"PBEsol": 5.47, "r²SCAN+rVV10": 5.46, "RPBE": 4.3}, "binding against two clusters, of 3 and 2 atoms": {"PBEsol": 0.14, "r²SCAN+rVV10": 0.23, "RPBE": -0.01}}, "agreement_on_the_sign": {"heaped less flat, for the whole cluster (positive if flat is lower)": "all 2 methods agree", "binding per atom, against lone adatoms": "too close to tell, as a value is within 0.04 eV of zero"}, "changes_of_form": ["In r²SCAN+rVV10 the heaped cluster became flat."], "structures_in_PBEsol": {"surface_cell_ang": [[10.15, 0.0], [-5.07, 8.79]], "flat": {"shape": "a line", "raised_atoms": 0, "distances_between_neighbours_ang": [2.88, 2.88, 2.91, 2.91], "each_atom's_nearest_in_the_slab_ang": ["Ta 2.57, Ta 2.58, Ta 2.65", "Ta 2.59, Ta 2.62, Ta 2.66", "Ta 2.58, Ta 2.64, Ta 2.64", "Ta 2.59, Ta 2.62, Ta 2.66", "Ta 2.57, Ta 2.58, Ta 2.65"], "heights_over_the_clean_slab's_highest_atom_but_H_ang": [1.96, 1.99, 1.99, 1.99, 1.96], "largest_move_of_a_slab_atom_but_H_ang": 0.05, "bader_charge_e": -3.3, "atoms'_Hirshfeld_moments_muB": [0.0, 0.0, 0.0, 0.0, 0.0], "moment_of_the_cell_muB": 0.0, "work_function_eV": 3.87, "binding_within_the_cluster_lifted_off_and_frozen_eV": 3.95, "binding_of_that_frozen_cluster_to_the_slab_eV": 23.4, "distance_to_its_periodic_image_ang": 5.1, "atoms_from_its_middle_ang": ["Pd -5.01 2.90 -0.02", "Pd -2.49 1.43 0.01", "Pd 0.00 0.00 0.01", "Pd 2.49 -1.44 0.01", "Pd 5.02 -2.89 -0.02"], "nearest_slab_atoms_ang": ["Ta 4.24 -4.37 -1.97", "Ta -5.91 1.49 -1.97", "Ta -3.34 2.99 -1.98", "Ta 4.26 -1.39 -1.98", "Ta -0.84 -1.45 -1.96", "Ta -3.36 0.00 -1.95", "Ta 1.68 -2.91 -1.95", "Ta 1.73 0.08 -1.98", "Ta -0.79 1.54 -1.98", "Ta -5.91 4.46 -1.98", "Ta 6.81 -2.89 -1.98"]}, "heaped": {"shape": "three-dimensional", "raised_atoms": 1, "distances_between_neighbours_ang": [2.57, 2.57, 2.64, 2.89, 2.89, 2.97, 2.97, 3.14], "each_atom's_nearest_in_the_slab_ang": ["Ta 3.88", "Ta 2.59, Ta 2.60, Ta 2.65", "Ta 2.59, Ta 2.61, Ta 2.65", "Ta 2.58, Ta 2.63, Ta 2.63", "Ta 2.59, Ta 2.59, Ta 2.69"], "heights_over_the_clean_slab's_highest_atom_but_H_ang": [3.89, 1.98, 1.98, 1.99, 1.99], "largest_move_of_a_slab_atom_but_H_ang": 0.07, "bader_charge_e": -2.58, "atoms'_Hirshfeld_moments_muB": [0.0, 0.0, 0.0, 0.0, 0.0], "moment_of_the_cell_muB": 0.0, "work_function_eV": 4.49, "binding_within_the_cluster_lifted_off_and_frozen_eV": 8.92, "binding_of_that_frozen_cluster_to_the_slab_eV": 15.98, "distance_to_its_periodic_image_ang": 5.2, "atoms_from_its_middle_ang": ["Pd 0.26 -0.46 1.53", "Pd -1.44 -0.65 -0.39", "Pd 1.28 0.92 -0.39", "Pd 1.18 -2.05 -0.37", "Pd -1.29 2.23 -0.38"], "nearest_slab_atoms_ang": ["Ta 0.35 -0.60 -2.35", "Ta 2.95 0.85 -2.37", "Ta -2.23 0.85 -2.36", "Ta 0.37 2.35 -2.36", "Ta -2.21 -2.13 -2.37", "Ta 2.93 -2.08 -2.35", "Ta 0.34 -3.57 -2.34", "Ta -2.21 3.83 -2.33"]}}, "lone_adatom": {"binding_against_the_free_atom_eV": {"PBEsol": 5.42, "r²SCAN+rVV10": 5.38, "RPBE": 4.34}, "in_PBEsol": {"each_atom's_nearest_in_the_slab_ang": ["Ta 2.59, Ta 2.59, Ta 2.59"], "heights_over_the_clean_slab's_highest_atom_but_H_ang": [1.95], "largest_move_of_a_slab_atom_but_H_ang": 0.04, "bader_charge_e": -0.7, "atoms'_Hirshfeld_moments_muB": [0.0], "moment_of_the_cell_muB": 0.0, "work_function_eV": 4.7}}, "free_atom's_unpaired_electrons": {"PBEsol": 0.0, "r²SCAN+rVV10": 0.0, "RPBE": 0.0}, "bulk_metal_cohesive_energy_eV": {"PBEsol": 4.44, "r²SCAN+rVV10": 4.44, "RPBE": 3.09}, "clean_slab_in_PBEsol": {"work_function_eV": 5.13}, "other_runs": "Those of the lone adatom, the clean slab and the other references are in this pair's record of two atoms, and each smaller cluster's in its own.", "notes_on_the_results": {"doubts": ["With 4 and 5 Pd a learned potential gave a lower structure that came too near its periodic image, such as an endless chain, so a larger cell may hold a lower and longer shape.", "The program questioned the state or energy of the lone adatom in r²SCAN+rVV10 (unconfirmed_state) and the clean slab in r²SCAN+rVV10 (lower_energy_magnetic_state, unconfirmed_state).", "The clean slab is magnetic in r²SCAN+rVV10, which may be an artefact, and the energies there include whatever of that magnetism the metal quenches."]}, "run_times": ["relaxations with a learned potential, and not DFT, 5 runs (89 atoms): 1 to 18 s each on one shared H100.", "search for a cluster's structures on the learned potential PET-MAD-S v1.6.0 (89 atoms): 589 s on 8 vCPUs (AMD EPYC).", "search for a cluster's structures on the learned potential PET-OMat-S v1.0.0 (89 atoms): 507 s on 8 vCPUs (AMD EPYC).", "PBEsol points of a first look at a cluster, in the DFT code, 8 runs (89 atoms): 87 to 378 s each on 8 vCPUs (AMD EPYC, AMD EPYC 9755, Intel Xeon).", "PBEsol points of a first look at a cluster (first steps chosen on PET-MAD-S v1.6.0, corrected to them), in the DFT code, 7 runs (89 atoms): 104 to 383 s each on 8 vCPUs (AMD EPYC, AMD EPYC 9755, Intel Xeon).", "PBEsol points of a first look at a cluster (first steps chosen on PET-OMat-S v1.0.0, corrected to them), in the DFT code, 3 runs (89 atoms): 136 to 171 s each on 8 vCPUs (AMD EPYC, AMD EPYC 9755).", "PBEsol points that relax a cluster (first steps chosen on PET-MAD-S v1.6.0, corrected to them), in the DFT code, 2 runs (89 atoms): 111 to 940 s each on 8 vCPUs (AMD EPYC, Intel Xeon).", "PBEsol points that relax a cluster, with the search for lower states (first steps chosen on PET-MAD-S v1.6.0, corrected to them), in the DFT code, 4 runs (89 atoms): 832 to 1,397 s each on 16 vCPUs (AMD EPYC, Intel Xeon, Intel Xeon 6975P-C).", "r²SCAN+rVV10 points that relax a cluster, with the search for lower states (first steps chosen on PET-MAD-S v1.6.0, corrected to them), in the DFT code, 2 runs (89 atoms): 6,533 to 7,786 s each on 16 vCPUs (Intel Xeon).", "RPBE points that relax a cluster, with the search for lower states (first steps chosen on PET-MAD-S v1.6.0, corrected to them), in the DFT code, 2 runs (89 atoms): 946 to 962 s each on 16 vCPUs (AMD EPYC).", "PBEsol single points of a cluster lifted off its slab, with the search for lower states, in the DFT code, 2 runs (5 atoms): 111 to 334 s each on 8 vCPUs (Intel Xeon)."]}